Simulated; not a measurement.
{"formula": "SiS2", "space_group": "P2_1/c", "property": "effective masses", "method": {"name": "r²SCAN+rVV10 without spin–orbit coupling or phonons, as the bare bands' conductivity masses, averaged over each edge's carriers at 300 K", "program": "The DFT code and BoltzTraP2 26.3.1", "known_error": "In our tests against HSE06 with spin–orbit coupling, r²SCAN's mean masses were 8% off for the electrons of 12 semiconductors and 13% off for the holes of nine, which were mostly too light."}, "notes": ["The layers lie in the ab plane.", "A carrier's mass is the harmonic mean over directions.", "The distance to the next band is the least at one k-point, among the states within 0.1 eV of the edge.", "Coordinates of k are in the reciprocal axes of the conventional cell.", "The remaining notes are on the crystal's structure and ground state.", "A crystal with this formula and space group has been made, but this one began from another, predicted structure, and needn't have the same arrangement of atoms.", "The gap in r²SCAN+rVV10 is typically 20 to 30% too narrow, by our tests."], "values": {"electron_mass_mₑ": 0.72, "electron_masses_by_direction_mₑ": {"along a": 0.29, "along b": 1.6, "along c": 14}, "electron_mass_within_layers_mₑ": 0.49, "electron_density_of_states_mass_mₑ": 2.2, "effective_density_of_conduction_states_at_300_K_per_cm3": 7.9e+19, "conduction_bottom_at": "near k = (0.01, 0, −0.35)", "distance_to_the_next_conduction_band_eV": 0.0, "hole_mass_mₑ": 2.6, "hole_masses_by_direction_mₑ": {"along b": 1.4, "along a": 2.7, "normal to the ab plane": 30}, "hole_mass_within_layers_mₑ": 1.8, "hole_density_of_states_mass_mₑ": 4.3, "effective_density_of_valence_states_at_300_K_per_cm3": 2.2e+20, "valence_top_at": "near k = (0.01, 0, −0.35)", "distance_to_the_next_valence_band_eV": 0.0}, "structure": {"cell": {"a": 6.526, "b": 15.585, "c": 11.505, "beta": 90.95}, "sites": [["Si", "4e", 0.1611, 0.1574, 0.2836], ["Si", "4e", 0.1665, 0.5064, 0.2888], ["Si", "4e", 0.3351, 0.1485, 0.7246], ["Si", "4e", 0.3371, 0.6959, 0.219], ["S", "4e", 0.0869, 0.6765, 0.1001], ["S", "4e", 0.1551, 0.032, 0.2091], ["S", "4e", 0.1663, 0.2479, 0.1458], ["S", "4e", 0.223, 0.1064, 0.8891], ["S", "4e", 0.2808, 0.0353, 0.6247], ["S", "4e", 0.3306, 0.6124, 0.3655], ["S", "4e", 0.3439, 0.6752, 0.7807], ["S", "4e", 0.4182, 0.1716, 0.3984]], "relaxed_in": "r²SCAN+rVV10", "starting_structure": "a guess, made by putting other elements into another crystal's structure, and relaxing or resizing it with learned potentials"}, "ground_state": {"method": "r²SCAN+rVV10", "program": "dft", "energy_above_hull_meV_per_atom": 0, "magnetic_order": "none"}, "notes_on_the_results": {"notes": ["Two bands meet at the conduction bottom, to within 5 meV."]}, "run_times": {"this_property": ["r²SCAN+rVV10 single point with band energies, 7 runs (48 atoms, 8 k-points): from 9 s (bands at 2 k-points) to 95 s (bands at 320 k-points) on 16 vCPUs (AMD EPYC), summing to 7.4 min.", "BoltzTraP2, band interpolation and Boltzmann transport (48 atoms, 16 bands, 638 irreducible k-points): 11 s on 4 vCPUs (Intel Xeon).", "Together these used 2.0 vCPU-hours."]}}